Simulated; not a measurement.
{"material": "P-4m2 Ga₂AsP(112) [zincblende (110)] on P-4m2 Si₃Ge(112) [diamond structure (110)]", "family": "junctions of semiconductors and insulators", "design": {"substrate": "Si3Ge", "film": "Ga2AsP", "fit": 1}, "method": "One abrupt interface between two stoichiometric slabs in vacuum, at 0 K, with the film strained to the substrate. Indices are on the axes of each space group's standard setting. Each crystal was relaxed beforehand in r²SCAN+rVV10 in VASP. The learned potential PET-MAD ranked its faces and endings, and with D3 chose the arrangement, and but for magnetic metals and some other magnets set the film's thinning and inner displacements and each slab's far face, which DFT holds as they are. r²SCAN+rVV10 in our DFT code (PAW, 480 eV, dipole correction) relaxed up to 6 Å on each side of the interface, and the same atoms of each slab alone, for up to three pairs of endings. The values are those of the pair with the highest work of separation less the cost of its two cuts, which is the potential's less what the bare slabs gain in DFT. Band edges are those of the unstrained bulk crystals in HSE06, plus any spin–orbit shift from r²SCAN in VASP, lined up by the atoms' potentials in each slab's middle, and followed to the interface along any field there.", "check_against_measurements": {"summary": "The valence offsets were compared with published measurements on 103 pairs, whatever face was measured, and the conduction offsets on 40, many of them derived from measured gaps. They were 0.91 and 0.93 eV off (root mean square). Half of the valence offsets were within 0.38 eV, but 19 missed by over 1 eV, and the worst by 3.9 eV. Sorted afterwards, those with a face that is said to be made neutral by a partly filled plane, or with a warning of a field, did no better than predicting no change, and those with a gap of over 6 eV were about 1.2 eV off. The work and the dipole are unchecked. About a fifth of the library was added after this comparison: most of its magnets, ordered alloys and semimetals, every crystal of over 24 atoms, and those with Pr, Nd or a noble gas.", "properties": {"valence offset": {"bar": "missed, with a mean error in a change of 0.92 eV, against a bar of 0.35 and 1.76 for predicting no change", "least_change_taken_as_resolved": "0.95 eV"}, "conduction offset": {"bar": "missed, with a mean error in a change of 0.70 eV, against a bar of 0.35 and 1.42 for predicting no change", "least_change_taken_as_resolved": "0.95 eV"}}}, "warnings": ["Si₃Ge is a small ordered cell, which stands for a crystal whose mixed atoms are usually disordered. Its gap and band edges may differ from a random one's by a few tenths of an eV.", "Ga₂AsP is a small ordered cell, which stands for a crystal whose mixed atoms are usually disordered. Its gap and band edges may differ from a random one's by a few tenths of an eV.", "Nothing tests how far the two crystals would react in time, or whether this interface could be grown. Other faces, endings or oxygen contents can give very different values."], "caution": "Some of these results are doubtful; see the notes after them.", "substrate": {"formula": "Si3Ge", "space_group": "P-4m2", "lattice_lengths_A": [3.868, 3.868, 5.496], "face": "(112)", "cells_in_the_ending": 1, "outer_planes_before_relaxing": "Si₃Ge, Si₃Ge at 2.0 Å", "on_the_relaxed_bare_face": "each element's outermost atom lies at a depth of 0.0 Å for Ge and 0.3 Å for Si", "hse06_gap_eV": 0.82, "r2scan_rvv10_gap_without_spin_orbit_coupling_eV": 0.47, "spin_orbit_coupling_included": true, "bare_ionisation_energy_eV": 5.23, "bare_electron_affinity_eV": 4.41}, "film": {"formula": "Ga2AsP", "space_group": "P-4m2", "lattice_lengths_A": [3.912, 3.912, 5.561], "face": "(112)", "cells_in_the_ending": 1, "outer_planes_before_relaxing": "Ga₂AsP, Ga₂AsP at 2.0 Å", "on_the_relaxed_bare_face": "each element's outermost atom lies at a depth of 0.0 Å for As, 0.1 Å for P and 0.7 Å for Ga", "note": "The lattice lengths are the unstrained crystal's, and the bare levels the strained film's.", "hse06_gap_eV": 1.76, "r2scan_rvv10_gap_without_spin_orbit_coupling_eV": 1.45, "spin_orbit_coupling_included": true, "bare_ionisation_energy_eV": 5.36, "bare_electron_affinity_eV": 3.6}, "fit": "1 cell of Ga₂AsP(112) on 1 of Si₃Ge(112), with [1-10] along [1-10], in 42.4 Å² and 100 atoms; the film is strained by −1.1% and −1.1% in the plane and +0.7% along its normal", "values": {"valence_offset_eV": -0.29, "conduction_offset_eV": 0.64, "work_of_separation_J_per_m2": 2.57, "shortest_distance_across_A": 2.29, "interface_dipole_eV": -0.17, "alignment": "straddling (type I), with the lower conduction edge in Si₃Ge and the higher valence edge in Si₃Ge"}, "standard_errors": {}, "definitions": {"valence_offset_eV": "The film's valence edge less the substrate's.", "conduction_offset_eV": "The film's conduction edge less the substrate's.", "work_of_separation_J_per_m2": "The energy to part the interface into two relaxed slabs, with the film still strained.", "shortest_distance_across_A": "The shortest distance between an atom of the substrate and one of the film.", "interface_dipole_eV": "How far joining raises the film's levels against the substrate's, from where a common vacuum level puts them."}, "search": ["the learned potential PET-MAD, with D3's dispersion, relaxed 32 placings, and has a work of separation of 2.56 J/m² for this one", "Si₃Ge ends, before relaxing and in one cell of its face, in Si₃Ge, Si₃Ge at 2.0 Å", "Ga₂AsP ends, before relaxing and in one cell of its face, in Ga₂AsP, Ga₂AsP at 2.0 Å", "Si₃Ge's indices are on its ordered cell's axes, and its (112) is the (110) face of its parent diamond structure", "Ga₂AsP's indices are on its ordered cell's axes, and its (112) is the (110) face of its parent zincblende", "the far face of Si₃Ge, away from the interface, is capped with hydrogen, which the count of atoms includes"], "other_endings": [], "bonding": "shortest distance across 2.29 Å (P–Si, the film's atom first); contacts within 1.17 times their covalent radii and 0.7 Å of both atoms' shortest: P–Si 2.4 per nm² at 2.29 Å, As–Si 2.4 per nm² at 2.36 Å, Ga–Si 2.4 per nm² at 2.39 Å, Ga–Ge 2.4 per nm² at 2.42 Å", "structure": {"cell_A": [[5.47, 0.0, 0.0], [0.0, 7.754, 0.0], [0.0, 0.0, 60.48]], "symbols": "Si Ge Si Si Si Ge Si Si Si Ge Si Si Si Ge Si Si Si Ge Si Si Si Ge Si Si Si Ge Si Si Si Ge Si Si Si Ge Si Si Si Ge Si Si Si Ge Si Si Si Ge Si Si H H H H Ga As P Ga Ga As P Ga Ga As P Ga Ga As P Ga Ga As P Ga Ga As P Ga Ga As P Ga Ga As P Ga Ga As P Ga Ga As P Ga Ga As P Ga Ga As P Ga", "substrate_atoms": 52, "positions_from_the_learned_potential_A": [[1.41, 3.8, 8.23], [2.72, 5.78, 8.25], [2.72, 1.87, 8.26], [1.35, 7.72, 8.27], [4.11, 1.85, 10.15], [0.01, 3.82, 10.16], [5.47, 7.69, 10.18], [4.1, 5.77, 10.19], [1.37, 7.66, 12.08], [2.73, 1.87, 12.1], [2.74, 5.75, 12.11], [1.37, 3.84, 12.12], [4.1, 5.72, 14.02], [0.0, 7.68, 14.04], [0.0, 3.8, 14.04], [4.1, 1.89, 14.06], [1.37, 3.79, 15.96], [2.74, 5.75, 15.98], [2.74, 1.88, 15.98], [1.37, 7.71, 16.0], [4.1, 1.86, 17.9], [0.0, 3.82, 17.92], [0.0, 7.7, 17.92], [4.1, 5.78, 17.93], [1.37, 7.69, 19.83], [2.74, 1.89, 19.85], [2.74, 5.77, 19.85], [1.37, 3.85, 19.87], [4.1, 5.76, 21.77], [0.0, 7.72, 21.79], [0.0, 3.84, 21.79], [4.1, 1.92, 21.81], [1.37, 3.83, 23.71], [2.74, 5.79, 23.73], [2.74, 1.91, 23.73], [1.37, 7.75, 23.75], [4.1, 1.88, 25.65], [5.47, 3.84, 25.66], [5.47, 7.72, 25.65], [4.1, 5.81, 25.7], [1.35, 7.69, 27.57], [2.73, 1.89, 27.62], [2.73, 5.79, 27.61], [1.37, 3.87, 27.62], [4.1, 5.75, 29.54], [0.04, 7.68, 29.54], [0.02, 3.86, 29.52], [4.2, 1.92, 29.52], [0.53, 3.8, 7.02], [3.62, 5.8, 7.01], [3.58, 1.84, 7.04], [0.48, 7.72, 7.05], [4.75, 5.85, 52.79], [0.42, 3.86, 53.47], [0.38, 0.05, 53.35], [4.66, 1.93, 52.75], [1.58, 0.05, 51.31], [2.95, 5.82, 51.21], [2.95, 1.96, 51.18], [1.55, 3.85, 51.28], [4.33, 1.98, 49.25], [0.25, 0.0, 49.25], [0.23, 3.89, 49.26], [4.31, 5.79, 49.19], [1.57, 3.9, 47.31], [2.96, 1.94, 47.27], [2.94, 5.82, 47.27], [1.57, 7.73, 47.23], [4.3, 5.83, 45.33], [0.22, 3.87, 45.29], [0.21, 7.75, 45.29], [4.31, 1.91, 45.25], [1.57, 0.01, 43.36], [2.96, 5.8, 43.32], [2.94, 1.92, 43.32], [1.57, 3.84, 43.28], [4.3, 1.93, 41.38], [0.22, 7.73, 41.34], [0.21, 3.85, 41.34], [4.31, 5.76, 41.3], [1.57, 3.86, 39.41], [2.96, 1.9, 39.37], [2.94, 5.78, 39.37], [1.57, 7.69, 39.32], [4.3, 5.79, 37.43], [0.22, 3.83, 37.39], [0.21, 7.71, 37.39], [4.31, 1.87, 37.35], [1.56, 7.74, 35.47], [2.95, 5.78, 35.41], [2.94, 1.89, 35.41], [1.58, 3.8, 35.39], [4.31, 1.93, 33.48], [0.23, 7.72, 33.46], [0.22, 3.83, 33.46], [4.32, 5.73, 33.42], [1.44, 3.88, 31.45], [2.9, 1.93, 31.48], [2.92, 5.74, 31.49], [1.55, 7.67, 31.44]], "relaxed_positions_A": [[1.41, 3.8, 8.23], [2.72, 5.78, 8.25], [2.72, 1.87, 8.26], [1.35, 7.72, 8.27], [4.11, 1.85, 10.15], [0.01, 3.82, 10.16], [5.47, 7.69, 10.18], [4.1, 5.77, 10.19], [1.37, 7.66, 12.08], [2.73, 1.87, 12.1], [2.74, 5.75, 12.11], [1.37, 3.84, 12.12], [4.1, 5.72, 14.02], [0.0, 7.68, 14.04], [0.0, 3.8, 14.04], [4.1, 1.89, 14.06], [1.37, 3.79, 15.96], [2.74, 5.75, 15.98], [2.74, 1.88, 15.98], [1.37, 7.71, 16.0], [4.1, 1.86, 17.9], [0.0, 3.82, 17.92], [0.0, 7.7, 17.92], [4.1, 5.78, 17.93], [1.37, 7.69, 19.83], [2.74, 1.89, 19.85], [2.74, 5.77, 19.85], [1.37, 3.85, 19.87], [4.1, 5.76, 21.77], [0.0, 7.72, 21.79], [0.0, 3.84, 21.79], [4.1, 1.92, 21.81], [1.37, 3.83, 23.71], [2.74, 5.79, 23.73], [2.74, 1.91, 23.73], [1.37, 7.75, 23.75], [4.09, 1.89, 25.66], [5.47, 3.84, 25.66], [5.47, 7.73, 25.66], [4.11, 5.8, 25.7], [1.35, 7.69, 27.58], [2.73, 1.9, 27.63], [2.73, 5.79, 27.62], [1.37, 3.87, 27.61], [4.1, 5.76, 29.54], [0.04, 7.69, 29.56], [0.03, 3.87, 29.53], [4.2, 1.92, 29.53], [0.53, 3.8, 7.02], [3.62, 5.8, 7.01], [3.58, 1.84, 7.04], [0.48, 7.72, 7.05], [4.74, 5.86, 52.82], [0.41, 3.86, 53.5], [0.38, 0.06, 53.38], [4.65, 1.94, 52.78], [1.58, 0.06, 51.34], [2.95, 5.83, 51.24], [2.94, 1.97, 51.2], [1.54, 3.86, 51.3], [4.33, 1.98, 49.28], [0.24, 0.01, 49.28], [0.23, 3.9, 49.29], [4.3, 5.8, 49.22], [1.56, 3.91, 47.34], [2.95, 1.95, 47.29], [2.94, 5.83, 47.29], [1.57, 7.74, 47.25], [4.3, 5.84, 45.36], [0.22, 3.88, 45.32], [0.2, 7.75, 45.32], [4.3, 1.91, 45.28], [1.56, 0.01, 43.38], [2.95, 5.81, 43.34], [2.94, 1.93, 43.34], [1.57, 3.84, 43.3], [4.3, 1.94, 41.41], [0.22, 7.73, 41.37], [0.2, 3.86, 41.37], [4.3, 5.77, 41.33], [1.56, 3.87, 39.43], [2.95, 1.91, 39.39], [2.94, 5.79, 39.39], [1.57, 7.7, 39.35], [4.3, 5.8, 37.46], [0.22, 3.84, 37.42], [0.2, 7.71, 37.42], [4.3, 1.87, 37.38], [1.56, 7.75, 35.49], [2.95, 5.78, 35.43], [2.94, 1.9, 35.44], [1.58, 3.81, 35.41], [4.3, 1.94, 33.5], [0.22, 7.72, 33.48], [0.22, 3.83, 33.49], [4.32, 5.74, 33.43], [1.44, 3.89, 31.47], [2.9, 1.93, 31.5], [2.92, 5.74, 31.5], [1.55, 7.67, 31.45]], "largest_force_eV_per_A": 0.016}, "notes_on_the_results": {"warnings": ["Alone, the slab of Si₃Ge has states deep in its gap, as a face that isn't fully reconstructed does. Its bare levels, the dipole and the work may therefore be far from a real surface's, and so may the line-up where the crystals hardly bond."]}, "run_times": ["structure search with the learned potential PET-MAD and D3 (100 atoms): 181 s on 16 vCPUs (AMD EPYC).", "r²SCAN+rVV10 potentials and edges of a bulk crystal in our DFT code, 2 runs (4 atoms): 4 to 7 s each on 16 vCPUs (AMD EPYC, Intel Xeon).", "HSE06 band edges of a bulk crystal in our DFT code, 2 runs (4 atoms): 6 to 7 s each on 16 vCPUs (AMD EPYC).", "r²SCAN+rVV10 relaxation of a slab in our DFT code, 3 runs (48 to 100 atoms): 54 to 145 s each on 16 vCPUs (AMD EPYC).", "r²SCAN+rVV10 single point of a slab in our DFT code, 3 runs (48 to 100 atoms): 33 to 116 s each on 16 vCPUs (AMD EPYC)."]}